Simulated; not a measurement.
{"material": "P6₃/mmc Hf(0001) on P3₂21 SiO₂(10-10)", "family": "metals on semiconductors and insulators", "design": {"substrate": "SiO2", "film": "Hf", "fit": 1}, "method": "One abrupt interface between two stoichiometric slabs in vacuum, at 0 K, with the film strained to the substrate. Indices are on the axes of each space group's standard setting. Each crystal was relaxed beforehand in r²SCAN+rVV10 in VASP. The learned potential PET-MAD ranked its faces and endings, and with D3 chose the arrangement, and but for magnetic metals and some other magnets set the film's thinning and inner displacements and each slab's far face, which DFT holds as they are. r²SCAN+rVV10 in our DFT code (PAW, 480 eV, dipole correction) relaxed up to 6 Å on each side of the interface, and the same atoms of each slab alone, for up to three pairs of endings. The values are those of the pair with the highest work of separation less the cost of its two cuts, which is the potential's less what the bare slabs gain in DFT. That pair's bare substrate is then looked up in a table, made once beforehand, of the slabs that this library's calculations relaxed for the same cut of that face. The lowest in the same cell and on the same k-mesh is taken, unless one on another mesh, or in a smaller cell that tiles this one, is clearly lower. Any with more paired anions is passed over. The table's slab is run as it stands, in this cell and on this k-mesh, and here it's 0.68 J/m² lower than the search's own. So the work of separation, the substrate's bare levels and the dipole are that slab's. The bare film is the search's own, and may not be its lowest. The field that carries the joined cell's band edges to the interface is still fitted with the search's own slab. Band edges are those of the unstrained bulk crystals in HSE06, plus any spin–orbit shift, lined up by the atoms' potentials in each slab's middle, and followed to the interface along any field there.", "check_against_measurements": {"summary": "The barriers were compared with published measurements on 249 pairs, whatever face was measured and with a pair's two barriers related by its measured gap, and were 0.45 eV off for electrons and 0.53 for holes (root mean square), with the largest misses on wide gaps. Their differences between two substrates under one metal beat predicting none, though for electrons only narrowly without the gaps of over 5 eV, but those between two metals on one substrate didn't: they were 0.44 eV off against 0.38, though 70% of those measured at 0.2 eV or more had the right sign. The works were compared with those of 62 pairs, mostly from liquid drops on ceramics or glass and then raised by 28% (the median by which the solid metals' calculated surface energies exceed their liquids' measured surface tensions), and were 0.76 J/m² too high on average, most of all on nitrides, SiC and diamond, and their differences were worse than predicting none (1.04 against 0.54 J/m²). The dipole is unchecked. Where two metals' barriers were calculated to differ by 0.65 eV or more, the measured difference was typically a third of that, so a ranking of metals is the calculation's, and may not hold in real contacts. The 25 electron barriers that were calculated at 0.6 eV or less, with 1.5 eV or more for holes, were 0.5 eV too low on average. About a fifth of the library was added after this comparison: most of its magnets, ordered alloys and semimetals, every crystal of over 24 atoms, and those with Pr, Nd or a noble gas. Eleven electron barriers with those metals, seven of them Cr's, were then 0.77 eV off, or 0.43 without Cr on BN, which was 2.2 eV too low. Three more were stopped unfinished.", "properties": {"electron barrier": {"bar": "missed, with an error in a change of substrate of 0.63 eV, against a bar of 0.40 and 1.31 for predicting no change", "least_change_taken_as_resolved": "0.65 eV"}, "hole barrier": {"bar": "missed, with an error in a change of substrate of 0.80 eV, against a bar of 0.40 and 1.71 for predicting no change", "least_change_taken_as_resolved": "0.8 eV"}}, "failed": {"a barrier's change between two metals on one substrate": "an error of 0.44 eV, against a bar of 0.40 and 0.38 for predicting no change", "work of separation": "an error in a change of 1.04 J/m², against a bar of 0.45 and 0.54 for predicting no change"}}, "known_limit": "Against measurements of liquid metals on crystals with a gap, this method's works of separation did worse than predicting no change. They are those of ideal, clean faces, and can be many times the measured ones, above all on diamond, SiC and nitrides.", "warnings": ["Nothing tests how far the two crystals would react in time, or whether this interface could be grown. Other faces, endings or oxygen contents can give very different values."], "caution": "Some of these results are doubtful; see the notes after them.", "substrate": {"formula": "SiO2", "space_group": "P3_221", "lattice_lengths_A": [4.874, 4.874, 5.383], "face": "(10-10)", "cells_in_the_ending": 1, "outer_planes_before_relaxing": "O, SiO at 0.7 Å, SiO at 1.2 Å, O at 1.9 Å", "on_the_relaxed_bare_face": "each element's outermost atom lies at a depth of 0.0 Å for O and 0.6 Å for Si", "hse06_gap_eV": 7.86, "r2scan_rvv10_gap_without_spin_orbit_coupling_eV": 6.59, "spin_orbit_coupling_included": false, "bare_ionisation_energy_eV": 9.02, "bare_electron_affinity_eV": 1.15}, "film": {"formula": "Hf", "space_group": "P6_3/mmc", "lattice_lengths_A": [3.183, 3.183, 5.022], "face": "(0001)", "cells_in_the_ending": 1, "outer_planes_before_relaxing": "Hf, Hf at 2.5 Å", "note": "The lattice lengths are the unstrained crystal's, and the bare levels the strained film's.", "bare_work_function_eV": 4.62}, "fit": "6 cells of Hf(0001) on 2 of SiO₂(10-10), with [1-100] along [0001], in 52.5 Å² and 120 atoms; the film is strained by +2.1% and −2.4% in the plane and −0.1% along its normal", "values": {"electron_barrier_eV": 2.56, "hole_barrier_eV": 5.3, "work_of_separation_J_per_m2": 3.02, "shortest_distance_across_A": 2.17, "interface_dipole_eV": 0.9}, "standard_errors": {}, "definitions": {"electron_barrier_eV": "The substrate's conduction edge less the Fermi level.", "hole_barrier_eV": "The Fermi level less the substrate's valence edge.", "work_of_separation_J_per_m2": "The energy to part the interface into two relaxed slabs, with the film still strained.", "shortest_distance_across_A": "The shortest distance between an atom of the substrate and one of the film.", "interface_dipole_eV": "How far joining raises the film's levels against the substrate's, from where a common vacuum level puts them."}, "search": ["the learned potential PET-MAD, with D3's dispersion, relaxed 32 placings of 2 pairs of endings, and has a work of separation of 3.65 J/m² for this one, against its own bare slabs", "SiO₂ ends, before relaxing and in one cell of its face, in O, SiO at 0.7 Å, SiO at 1.2 Å, O at 1.9 Å", "Hf ends, before relaxing and in one cell of its face, in Hf, Hf at 2.5 Å"], "other_endings": ["with SiO₂ ending in O, Si at 0.6 Å, O at 1.1 Å, O at 1.7 Å, the search's own cells rank 0.68 J/m² behind in the same DFT, and that pair was taken no further"], "bonding": "shortest distance across 2.17 Å (Hf–O, the film's atom first); contacts within 1.17 times their covalent radii and 0.7 Å of both atoms' shortest: Hf–O 15.2 per nm² at 2.17–2.44 Å, Hf–Si 7.6 per nm² at 2.65–2.98 Å", "structure": {"cell_A": [[0.0, 5.383, 0.0], [-9.748, 0.0, 0.0], [0.0, 0.0, 46.08]], "symbols": "O Si O O O Si Si O O O Si O O O Si Si O O O Si O O O Si Si O O O Si O O O Si Si O O O Si O O O Si Si O O O Si O O O Si Si O O O Si O O O Si Si O O O Si O O O Si Si O O O Si O O O Si Si O O O Si O O O Si Si O O Hf Hf Hf Hf Hf Hf Hf Hf Hf Hf Hf Hf Hf Hf Hf Hf Hf Hf Hf Hf Hf Hf Hf Hf Hf Hf Hf Hf Hf Hf", "substrate_atoms": 90, "positions_from_the_learned_potential_A": [[-0.4, 4.51, 6.66], [-4.91, 3.75, 7.91], [-0.74, 2.42, 8.45], [-3.8, 4.2, 9.01], [-2.75, 1.18, 9.6], [-1.28, 1.79, 9.84], [-3.71, 5.38, 10.12], [-0.32, 0.6, 10.35], [-1.31, 2.97, 10.94], [-3.18, 4.76, 11.5], [-2.26, 3.58, 12.1], [-3.2, 2.4, 12.67], [-1.33, 4.19, 13.27], [-0.35, 1.19, 13.84], [-3.74, 1.79, 14.06], [-1.31, 0.0, 14.36], [-2.78, 0.6, 14.59], [-3.77, 2.98, 15.16], [-0.76, 4.78, 15.76], [-4.7, 3.59, 16.32], [-0.76, 2.4, 16.89], [-3.77, 4.19, 17.49], [-2.78, 1.19, 18.06], [-1.31, 1.79, 18.28], [-3.74, 0.0, 18.58], [-0.35, 0.6, 18.81], [-1.33, 2.98, 19.38], [-3.2, 4.78, 19.98], [-2.26, 3.59, 20.55], [-3.2, 2.4, 21.11], [-1.33, 4.19, 21.71], [-0.35, 1.19, 22.28], [-3.74, 1.79, 22.51], [-1.31, 0.01, 22.78], [-2.79, 0.6, 23.03], [-3.79, 2.97, 23.59], [-0.71, 4.9, 24.19], [-4.73, 3.53, 24.75], [-0.95, 2.76, 25.52], [-3.67, 3.83, 25.95], [-2.85, 0.93, 26.06], [-1.61, 1.8, 26.59], [-3.63, 5.12, 26.94], [-0.38, 0.87, 27.16], [-2.12, 2.42, 28.05], [-5.28, 4.51, 6.66], [-0.03, 3.75, 7.91], [-5.61, 2.42, 8.45], [-8.67, 4.2, 9.01], [-7.62, 1.18, 9.6], [-6.15, 1.79, 9.84], [-8.59, 5.38, 10.12], [-5.19, 0.6, 10.35], [-6.19, 2.97, 10.94], [-8.05, 4.76, 11.5], [-7.13, 3.58, 12.1], [-8.07, 2.4, 12.67], [-6.2, 4.19, 13.27], [-5.22, 1.19, 13.84], [-8.62, 1.79, 14.06], [-6.18, 0.0, 14.36], [-7.66, 0.6, 14.59], [-8.64, 2.98, 15.16], [-5.64, 4.78, 15.76], [-9.57, 3.59, 16.32], [-5.64, 2.4, 16.89], [-8.64, 4.19, 17.49], [-7.66, 1.19, 18.06], [-6.18, 1.79, 18.28], [-8.62, 0.0, 18.58], [-5.22, 0.6, 18.81], [-6.2, 2.98, 19.38], [-8.07, 4.78, 19.98], [-7.14, 3.59, 20.55], [-8.07, 2.4, 21.11], [-6.2, 4.19, 21.71], [-5.22, 1.19, 22.28], [-8.62, 1.79, 22.51], [-6.17, 5.38, 22.8], [-7.64, 0.62, 23.05], [-8.72, 2.92, 23.71], [-5.6, 4.76, 24.2], [-9.57, 3.72, 24.82], [-5.75, 2.39, 25.33], [-8.63, 4.38, 25.98], [-7.58, 1.28, 26.97], [-6.01, 1.56, 26.67], [-8.66, 5.36, 27.31], [-5.26, 0.13, 26.8], [-5.48, 2.34, 28.05], [-8.71, 4.13, 39.42], [-7.08, 3.3, 37.0], [-8.71, 4.13, 34.44], [-6.98, 3.28, 31.94], [-8.63, 4.15, 29.73], [-2.21, 4.13, 39.42], [-0.58, 3.3, 37.0], [-2.21, 4.13, 34.44], [-0.68, 3.29, 31.91], [-2.23, 4.13, 29.38], [-0.59, 1.44, 39.42], [-8.71, 0.6, 37.0], [-0.58, 1.44, 34.44], [-8.72, 0.71, 31.99], [-0.56, 1.37, 29.38], [-5.46, 4.13, 39.42], [-3.83, 3.3, 37.0], [-5.46, 4.13, 34.44], [-3.86, 3.29, 31.77], [-5.51, 4.1, 29.33], [-3.84, 1.44, 39.42], [-2.21, 0.6, 37.0], [-3.83, 1.44, 34.44], [-2.21, 0.59, 31.85], [-3.81, 1.44, 29.38], [-7.08, 1.44, 39.42], [-5.46, 0.6, 37.0], [-7.08, 1.44, 34.44], [-5.49, 0.57, 31.8], [-7.16, 1.43, 29.39]], "relaxed_positions_A": [[-0.4, 4.51, 6.66], [-4.91, 3.75, 7.91], [-0.74, 2.42, 8.45], [-3.8, 4.2, 9.01], [-2.75, 1.18, 9.6], [-1.28, 1.79, 9.84], [-3.71, 5.38, 10.12], [-0.32, 0.6, 10.35], [-1.31, 2.97, 10.94], [-3.18, 4.76, 11.5], [-2.26, 3.58, 12.1], [-3.2, 2.4, 12.67], [-1.33, 4.19, 13.27], [-0.35, 1.19, 13.84], [-3.74, 1.79, 14.06], [-1.31, 0.0, 14.36], [-2.78, 0.6, 14.59], [-3.77, 2.98, 15.16], [-0.76, 4.78, 15.76], [-4.7, 3.59, 16.32], [-0.76, 2.4, 16.89], [-3.77, 4.19, 17.49], [-2.78, 1.19, 18.06], [-1.31, 1.79, 18.28], [-3.74, 0.0, 18.58], [-0.35, 0.6, 18.81], [-1.33, 2.98, 19.38], [-3.2, 4.78, 19.98], [-2.26, 3.59, 20.55], [-3.2, 2.4, 21.11], [-1.33, 4.19, 21.71], [-0.35, 1.19, 22.28], [-3.74, 1.79, 22.51], [-1.31, 0.01, 22.79], [-2.79, 0.59, 23.01], [-3.79, 2.98, 23.57], [-0.7, 4.89, 24.18], [-4.72, 3.5, 24.77], [-0.94, 2.74, 25.46], [-3.66, 3.82, 25.94], [-2.79, 0.89, 26.02], [-1.57, 1.79, 26.57], [-3.54, 5.11, 26.95], [-0.33, 0.9, 27.16], [-2.1, 2.44, 28.01], [-5.28, 4.51, 6.66], [-0.03, 3.75, 7.91], [-5.61, 2.42, 8.45], [-8.67, 4.2, 9.01], [-7.62, 1.18, 9.6], [-6.15, 1.79, 9.84], [-8.59, 5.38, 10.12], [-5.19, 0.6, 10.35], [-6.19, 2.97, 10.94], [-8.05, 4.76, 11.5], [-7.13, 3.58, 12.1], [-8.07, 2.4, 12.67], [-6.2, 4.19, 13.27], [-5.22, 1.19, 13.84], [-8.62, 1.79, 14.06], [-6.18, 0.0, 14.36], [-7.66, 0.6, 14.59], [-8.64, 2.98, 15.16], [-5.64, 4.78, 15.76], [-9.57, 3.59, 16.32], [-5.64, 2.4, 16.89], [-8.64, 4.19, 17.49], [-7.66, 1.19, 18.06], [-6.18, 1.79, 18.28], [-8.62, 0.0, 18.58], [-5.22, 0.6, 18.81], [-6.2, 2.98, 19.38], [-8.07, 4.78, 19.98], [-7.14, 3.59, 20.55], [-8.07, 2.4, 21.11], [-6.2, 4.19, 21.71], [-5.22, 1.19, 22.28], [-8.62, 1.79, 22.51], [-6.16, 5.37, 22.82], [-7.64, 0.61, 23.03], [-8.7, 2.93, 23.68], [-5.6, 4.74, 24.21], [-9.56, 3.71, 24.83], [-5.73, 2.34, 25.33], [-8.61, 4.38, 25.95], [-7.54, 1.21, 26.99], [-5.99, 1.55, 26.7], [-8.66, 5.29, 27.35], [-5.18, 0.15, 26.89], [-5.5, 2.39, 28.04], [-8.7, 4.14, 39.37], [-7.07, 3.3, 36.95], [-8.7, 4.14, 34.39], [-6.95, 3.3, 31.91], [-8.66, 4.13, 29.74], [-2.2, 4.14, 39.37], [-0.58, 3.3, 36.95], [-2.2, 4.14, 34.39], [-0.7, 3.31, 31.89], [-2.18, 4.15, 29.35], [-0.58, 1.45, 39.37], [-8.7, 0.61, 36.95], [-0.57, 1.44, 34.39], [-8.7, 0.73, 31.94], [-0.54, 1.4, 29.35], [-5.45, 4.14, 39.37], [-3.82, 3.3, 36.95], [-5.45, 4.14, 34.39], [-3.84, 3.32, 31.77], [-5.54, 4.14, 29.32], [-3.83, 1.45, 39.37], [-2.2, 0.61, 36.95], [-3.82, 1.44, 34.39], [-2.22, 0.62, 31.82], [-3.8, 1.47, 29.35], [-7.08, 1.45, 39.37], [-5.45, 0.61, 36.95], [-7.07, 1.44, 34.39], [-5.44, 0.6, 31.78], [-7.17, 1.46, 29.39]], "largest_force_eV_per_A": 0.07}, "notes_on_the_results": {"warnings": ["Alone, the slab of SiO₂ has states deep in its gap, as a face that isn't fully reconstructed does. Its bare levels, the dipole and the work may therefore be far from a real surface's, and so may the line-up where the crystals hardly bond.", "Alone, the slab of SiO₂ has rearranged, moving an atom of O by 2.5 Å. Its bare levels are that slab's, and the work is measured against it.", "The method joins the film to the table's slab again only where under 0.5 J/m² of work is left, so this joined cell is the search's own, and may not be the lowest. A lower one would have a higher work, and could have another line-up and dipole.", "The comparison with measurements had each search's own bare slabs and joined cell, so it doesn't test a work that is found this way."]}, "run_times": ["structure search with the learned potential PET-MAD and D3 (120 atoms): 434 s on 16 vCPUs (AMD EPYC).", "r²SCAN+rVV10 potentials and edges of a bulk crystal in our DFT code (9 atoms): 8 s on 16 vCPUs (AMD EPYC).", "HSE06 band edges of a bulk crystal in our DFT code (9 atoms): 16 s on 16 vCPUs (AMD EPYC).", "r²SCAN+rVV10 relaxation of a slab in our DFT code, 5 runs (30 to 120 atoms): 161 to 921 s each on 16 vCPUs (AMD EPYC).", "r²SCAN+rVV10 single point of a slab in our DFT code, 5 runs (30 to 120 atoms): 75 to 405 s each on 16 vCPUs (AMD EPYC, Intel Xeon).", "r²SCAN+rVV10 single point of the table's slab in our DFT code (90 atoms): 75 s on 16 vCPUs (Intel Xeon).", "HSE06 band edges of SiO₂, at listed points and over the zone, in our DFT code (9 atoms): 8 s on 16 vCPUs (AMD EPYC)."]}